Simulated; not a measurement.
{"property": "how strain changes a point defect's energies", "host": "diamond", "formula": "C", "defect": "In on a site of C", "symbol": "In_C", "method": "Plane-wave PAW DFT, in a supercell of 256 sites with one k-point away from Γ, Gaussian smearing of 0.01 eV and no symmetry, at 0 K and without vibrations, dispersion or spin–orbit coupling. Each charge starts from its own lowest site, structure and spin, which a search of many sites, rebonded shapes and random moves had found in r²SCAN and HSE06, without strain. HSE06 relaxed the atoms to 0.005 eV/Å without strain, and to 0.01 at each strain of the series. DD-r²SCAN and r²SCAN each moved the atoms again, without strain. Each method has its own lattice and elastic constants, and its cutoff's middle is 390 eV in HSE06, 450 eV in DD-r²SCAN and 450 eV in r²SCAN. DD-r²SCAN is a dielectric-dependent global hybrid on r²SCAN, whose 17.3% of exact exchange is the inverse of r²SCAN's optical permittivity. G₀W₀ gives only the slope of the host's gap, on r²SCAN's orbitals and lattice and among 6×6×6 k-points. Each relaxed cell was searched for lower electronic states, with an open shell's net spin held. A strained one starts from the unstrained structure and magnetic order, so another form may come lower under strain. Dipoles come from the stress less the perfect supercell's, averaged over the defect's own symmetry. Charged formation energies have Kumagai and Oba's correction, with r²SCAN's static permittivity and its slope in the strain. Their dipoles take the band edge's own slope, in place of the program's estimated offset.", "known_error": "Against measurements, and as a share of their mean size, HSE06 missed the volumes of 12 dopants in Si, Ge, GaAs and diamond by 20% on average, the pressure shifts of 16 levels in Si, Ge, GaAs and InP by 19%, and the traceless dipoles of 6 defects in Si and diamond by 26%, with every clear sign right. Most of those levels' shifts are largely the band's own. No other host was checked, and so no oxide or nitride.", "definitions": "Strain and stress are positive in tension. The conventional cell's a lies along x and its b in the plane of x and y, and tensors are listed as xx, yy, zz, yz, xz and xy. The elastic dipole is minus the formation energy's slope in the strain, with the atoms' chemical potentials fixed. The relaxation volume is that energy's slope in the pressure, where 1 Å³ is 6.24 meV/GPa. It's the crystal's change of volume at a fixed number of sites. An atom's listed neighbours are only its nearest, and may leave out bonds that are over about a tenth longer. A charged defect's values depend on where its electrons go, and have the Fermi level tied to the valence band's top unless they name the conduction band. Where a strain splits either edge, dipoles and slopes take its mean, while the series takes the highest valence state and the lowest conduction one. Under biaxial strain the crystal is a film on the named plane with a free face, and under uniaxial stress a bar along the named direction with free sides, both by linear elasticity. Planes or directions that are alike in HSE06 are listed apart where another method tells them apart. They may be alike only by chance. Otherwise that method's state has less symmetry, or a slight distortion was averaged away in HSE06, and then which of them is singled out is arbitrary. Slopes are for the printed orientation under each equivalent plane or direction. The series takes at each sign the one that lowers the energy most, as if the defect could turn. Each charge is oriented and turned by itself, so the difference of two charges' printed slopes needn't be a level's.", "notes": ["In r²SCAN the dipole of the charge +1 has other axes than in HSE06, so that state has turned or taken another distortion.", "At a biaxial strain of +1% in HSE06, the charge +1 may have changed its form, as its energy is 20 meV lower than the stresses account for.", "At a uniaxial strain of +1% in HSE06, the charge +1 may have changed its form, as its energy is 16 meV lower than the stresses account for."], "host_crystal": {"space_group": "Fd-3m", "a_b_c_Å": {"HSE06": [3.545, 3.545, 3.545], "DD-r²SCAN": [3.546, 3.546, 3.546], "r²SCAN": [3.56, 3.56, 3.56]}, "volume_per_atom_Å3": {"HSE06": 5.57, "DD-r²SCAN": 5.57, "r²SCAN": 5.64}, "bulk_modulus_GPa": {"HSE06": 471, "DD-r²SCAN": 471, "r²SCAN": 451}, "elastic_constants_in_HSE06_GPa": {"C11": 1138, "C12": 137, "C44": 609}, "band_gap_eV": {"HSE06": 5.33, "DD-r²SCAN": 5.62, "r²SCAN": 4.36}, "gap_under_pressure_meV_per_GPa": {"HSE06": 5.3, "DD-r²SCAN": 5.4, "r²SCAN": 5.1, "G₀W₀": 6.2}, "dipole_to_add_per_unit_charge_for_the_conduction_band_in_HSE06_eV": [2.5, 2.5, 2.5, 0.0, 0.0, 0.0]}, "states": [{"charge": 1, "net_spin_μB": 2, "structure_in_HSE06": {"point_group_within_0.04_Å": "3m", "in_words": "One In has 4 C at 1.87 to 1.93 Å, and lies on a site of C, which in the perfect crystal has 4 neighbours at a mean 1.53 Å. The host's other largest moves are C by 0.38 Å, C by 0.38 Å, C by 0.38 Å and C by 0.37 Å. The largest moments, in μB, are 0.26 on C, 0.26 on C, 0.26 on C and 0.25 on In.", "nearest_atoms_Å": ["In 0.00 0.00 0.00", "C 1.08 -1.08 -1.08", "C -1.13 1.13 -1.07", "C -1.13 -1.07 1.13", "C 1.07 1.13 1.13"]}, "Bader_charges_and_volumes_in_HSE06": "In +1.35 e and 10.1 Å³", "elastic_dipole_eV": {"HSE06": [46.1, 46.1, 46.1, 4.0, -4.0, -4.0], "DD-r²SCAN": [46.7, 46.7, 46.7, 4.0, -4.0, -4.0], "r²SCAN": [41.7, 47.6, 47.6, 5.5, 0.0, 0.0]}, "relaxation_volume_Å3": {"HSE06": 15.7, "DD-r²SCAN": 15.9, "r²SCAN": 16.2}, "relaxation_volume_with_the_Fermi_level_at_the_conduction_band_Å3": {"HSE06": 16.5, "DD-r²SCAN": 16.7, "r²SCAN": 17.0}, "slopes_of_the_formation_energy": {"meV_per_%_of_biaxial_strain": {"(0 0 1), (0 1 0), (1 0 0)": {"HSE06": -811, "DD-r²SCAN": -830, "r²SCAN": -815}}, "meV_per_%_of_strain_under_uniaxial_stress": {"[1 1 0], [1 0 1], [0 1 -1]": {"HSE06": -361, "DD-r²SCAN": -370, "r²SCAN": -383}, "[1 -1 0], [1 0 -1]": {"HSE06": -442, "DD-r²SCAN": -452, "r²SCAN": -390}, "[0 1 1]": {"HSE06": -442, "DD-r²SCAN": -452, "r²SCAN": -481}}}}, {"charge": 0, "net_spin_μB": 1, "structure_in_HSE06": {"point_group_within_0.04_Å": "3m", "in_words": "One In has 4 C at 1.89 to 1.95 Å, and lies on a site of C, which in the perfect crystal has 4 neighbours at a mean 1.53 Å. The host's other largest moves are C by 0.38 Å, C by 0.36 Å, C by 0.36 Å and C by 0.36 Å. The largest moments, in μB, are 0.32 on C and 0.13 on In.", "nearest_atoms_Å": ["In 0.00 0.00 0.00", "C 1.07 -1.07 -1.13", "C -1.13 -1.06 1.07", "C 1.06 1.13 1.07", "C -1.12 1.12 -1.12"]}, "Bader_charges_and_volumes_in_HSE06": "In +1.31 e and 10.1 Å³", "elastic_dipole_eV": {"HSE06": [46.8, 46.8, 46.8, 3.9, -3.9, 3.9], "DD-r²SCAN": [47.4, 47.4, 47.4, 3.9, -3.9, 3.9], "r²SCAN": [46.3, 46.3, 46.3, 3.7, -3.7, 3.7]}, "relaxation_volume_Å3": {"HSE06": 15.9, "DD-r²SCAN": 16.1, "r²SCAN": 16.4}, "slopes_of_the_formation_energy": {"meV_per_%_of_biaxial_strain": {"(0 0 1), (0 1 0), (1 0 0)": {"HSE06": -823, "DD-r²SCAN": -843, "r²SCAN": -826}}, "meV_per_%_of_strain_under_uniaxial_stress": {"[1 1 0], [1 0 -1], [0 1 1]": {"HSE06": -447, "DD-r²SCAN": -457, "r²SCAN": -445}, "[1 -1 0], [1 0 1], [0 1 -1]": {"HSE06": -368, "DD-r²SCAN": -377, "r²SCAN": -370}}}}, {"charge": -1, "net_spin_μB": 0, "structure_in_HSE06": {"point_group_within_0.04_Å": "-43m", "in_words": "One In has 4 C at 1.89 Å, and lies on a site of C, which in the perfect crystal has 4 neighbours at a mean 1.53 Å. The host's other largest moves are C by 0.36 Å, C by 0.36 Å, C by 0.36 Å and C by 0.36 Å.", "nearest_atoms_Å": ["In 0.00 0.00 0.00", "C 1.09 -1.09 -1.09", "C -1.09 1.09 -1.09", "C -1.09 -1.09 1.09", "C 1.09 1.09 1.09"]}, "Bader_charges_and_volumes_in_HSE06": "In +1.28 e and 10.0 Å³", "elastic_dipole_eV": {"HSE06": [47.8, 47.8, 47.8, 0.0, 0.0, 0.0], "DD-r²SCAN": [48.4, 48.4, 48.4, 0.0, 0.0, 0.0], "r²SCAN": [47.2, 47.2, 47.2, 0.0, 0.0, 0.0]}, "relaxation_volume_Å3": {"HSE06": 16.3, "DD-r²SCAN": 16.5, "r²SCAN": 16.8}, "relaxation_volume_with_the_Fermi_level_at_the_conduction_band_Å3": {"HSE06": 15.4, "DD-r²SCAN": 15.6, "r²SCAN": 16.0}, "slopes_of_the_formation_energy": {"meV_per_%_of_biaxial_strain": {"(0 0 1), (0 1 0), (1 0 0)": {"HSE06": -841, "DD-r²SCAN": -861, "r²SCAN": -843}}, "meV_per_%_of_strain_under_uniaxial_stress": {"[1 1 0], [1 -1 0], [1 0 -1], [0 1 1], [1 0 1], [0 1 -1]": {"HSE06": -416, "DD-r²SCAN": -426, "r²SCAN": -416}}}}], "levels": [{"transition": "(+1/0)", "above_the_valence_band_eV": {"HSE06": 0.71, "DD-r²SCAN": 0.87, "r²SCAN": 0.38}, "growth_of_its_distance_from_the_valence_band_meV_per_GPa": {"HSE06": 1, "DD-r²SCAN": 2, "r²SCAN": 1}, "growth_of_its_distance_from_the_conduction_band_meV_per_GPa": {"HSE06": 4, "DD-r²SCAN": 4, "r²SCAN": 4}}, {"transition": "(0/-1)", "above_the_valence_band_eV": {"HSE06": 1.64, "DD-r²SCAN": 1.8, "r²SCAN": 1.27}, "growth_of_its_distance_from_the_valence_band_meV_per_GPa": {"HSE06": 2, "DD-r²SCAN": 2, "r²SCAN": 2}, "growth_of_its_distance_from_the_conduction_band_meV_per_GPa": {"HSE06": 3, "DD-r²SCAN": 3, "r²SCAN": 3}}], "agreement_of_the_methods": "Each of the defect's volumes and slopes has 3 methods. Of the 14 that aren't close to zero, they agree on every sign, and their range is a median 3% of the largest size.", "series_in_HSE06": {"hydrostatic_pressure": {"volume_change_%": [-1.5, 0.0, 1.5], "pressure_GPa": [7.27, 0.0, -6.85], "band_gap_eV": [5.365, 5.327, 5.29], "charge_+1": {"change_in_formation_energy_meV": [699, 0, -683], "the_same_at_the_conduction_band_meV": [737, 0, -720], "mean_distance_from_In_to_its_4_nearest_C_Å": [1.904, 1.912, 1.92]}, "charge_0": {"change_in_formation_energy_meV": [710, 0, -694], "mean_distance_from_In_to_its_4_nearest_C_Å": [1.894, 1.901, 1.909]}, "charge_-1": {"change_in_formation_energy_meV": [726, 0, -709], "mean_distance_from_In_to_its_4_nearest_C_Å": [1.885, 1.892, 1.899]}, "(+1/0)_above_the_valence_band_eV": [0.722, 0.711, 0.7], "(0/-1)_above_the_valence_band_eV": [1.654, 1.638, 1.623]}, "biaxial_strain_on_(0 0 1)_unless_another_is_named": {"strain_%": [-2.0, -1.0, 0.0, 1.0, 2.0], "stress_GPa": [-26.75, -12.89, 0.0, 11.97, 23.08], "volume_change_per_unit_strain": 1.76, "band_gap_eV": [5.068, 5.2, 5.327, 4.951, 4.59], "rise_of_the_valence_top_beyond_its_mean_slope_meV": [146, 69, 0, 130, 254], "what_spin–orbit_coupling_would_add_to_that_rise_meV": [0, 0, 0, -5, -5], "charge_+1": {"change_in_formation_energy_meV": [1639, 843, 0, -721, -1444], "the_same_at_the_conduction_band_meV": [1380, 716, 0, -1097, -2181], "mean_distance_from_In_to_its_4_nearest_C_Å": [1.891, 1.902, 1.912, 1.921, 1.931]}, "charge_0": {"change_in_formation_energy_meV": [1594, 809, 0, -837, -1709], "mean_distance_from_In_to_its_4_nearest_C_Å": [1.882, 1.892, 1.901, 1.909, 1.915]}, "charge_-1": {"change_in_formation_energy_meV": [1565, 779, 0, -964, -1909], "mean_distance_from_In_to_its_4_nearest_C_Å": [1.875, 1.884, 1.892, 1.901, 1.909]}, "(+1/0)_above_the_valence_band_eV": [0.666, 0.677, 0.711, 0.595, 0.447], "(0/-1)_above_the_valence_band_eV": [1.609, 1.608, 1.638, 1.512, 1.438]}, "uniaxial_stress_along_[1 1 0]_unless_another_is_named": {"strain_%": [-1.0, 0.0, 1.0], "stress_GPa": [-12.67, 0.0, 11.93], "volume_change_per_unit_strain": 0.87, "band_gap_eV": [5.246, 5.327, 5.129], "rise_of_the_valence_top_beyond_its_mean_slope_meV": [52, 0, 63], "what_spin–orbit_coupling_would_add_to_that_rise_meV": [-4, 0, -4], "charge_+1": {"direction": ["[1 1 0]", null, "[1 -1 0]"], "change_in_formation_energy_meV": [409, 0, -413], "the_same_at_the_conduction_band_meV": [328, 0, -611], "mean_distance_from_In_to_its_4_nearest_C_Å": [1.908, 1.912, 1.917]}, "charge_0": {"direction": ["[1 -1 0]", null, "[1 1 0]"], "change_in_formation_energy_meV": [349, 0, -445], "mean_distance_from_In_to_its_4_nearest_C_Å": [1.896, 1.901, 1.906]}, "charge_-1": {"change_in_formation_energy_meV": [364, 0, -479], "mean_distance_from_In_to_its_4_nearest_C_Å": [1.888, 1.892, 1.896]}, "(+1/0)_above_the_valence_band_eV": [0.652, 0.711, 0.679], "(0/-1)_above_the_valence_band_eV": [1.653, 1.638, 1.605]}}, "run_times": ["HSE06 relaxation and search for lower states of the perfect supercell, in the DFT code (256 atoms): 571 s on 8 vCPUs (AMD EPYC).", "HSE06 relaxation and search for lower states, in the DFT code, 4 runs (256 atoms): 21 to 39 s each on one H200.", "HSE06 relaxations and searches for lower states under strain of the perfect supercell, in the DFT code, 2 runs (256 atoms): 35 to 40 s each on one H200.", "HSE06 relaxations and searches for lower states under strain of the perfect supercell, in the DFT code, 2 runs (256 atoms): 37 to 60 s each on one H100.", "HSE06 relaxations and searches for lower states under strain, in the DFT code, 3 runs (256 atoms): 118 to 171 s each on one H200.", "DD-r²SCAN relaxation and search for lower states of the perfect supercell, in the DFT code (256 atoms): 37 s on one H200.", "DD-r²SCAN relaxation and search for lower states, in the DFT code, 3 runs (256 atoms): 30 to 40 s each on one H200.", "r²SCAN relaxation and search for lower states of the perfect supercell, in the DFT code (256 atoms): 114 s on 8 vCPUs (AMD EPYC).", "r²SCAN relaxation and search for lower states, in the DFT code, 3 runs (256 atoms): 102 to 429 s each on 8 vCPUs (Intel Xeon)."]}